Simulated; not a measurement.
{"formula": "K2SnTeO6", "space_group": "R3", "property": "orbital make-up of the electronic states", "method": {"name": "r²SCAN, with Löwdin's projections of the states", "program": "our DFT code", "known_error": "In our tests on 61 crystals, our DFT code and VASP agreed within 0.05 eV on a centre and 1 point on a share nine times in ten, but another choice of orbitals often changes a share by 10 to 60% of itself, and typically moves a centre by 0.1 eV, or by 0.3 for an early metal's d and 0.7 for a metal's p."}, "notes": ["Our DFT code projects the states on free atoms' orbitals, made orthogonal by Löwdin's method, and our own script averages over energy, so counts and shares are approximate.", "A shell's centre is the mean energy of the middle 80% of its filled states, over all its element's atoms, and its marks are the means around their 10% and 90% points. Its count includes its share of the bonds, so a formally empty shell has one too.", "What a shell has below the lowest energy that is counted, as in the 2s bands of N, O and F, is left out, so its count can be short.", "Energies are from the valence-band top, and states are counted down to −12 eV, or −17 for K 3p, Sn 5s and Te 5s. A shell may have gaps between its marks, so its centre is a mean and needn't be a level. Weight in a distant band can pull a mark far out, and the centre too.", "The shares of the highest filled and the lowest empty state are means over any states that are degenerate with them. Those within 0.3 eV can differ, since a flatter band nearby can outweigh that state.", "These states are calculated without spin–orbit coupling, which would split Sn 5p and Te 5p.", "The remaining notes are on the crystal's structure and ground state.", "The gap in r²SCAN is typically 20 to 30% too narrow, by our tests."], "caution": "Some of these results are doubtful; see the notes after them.", "values": {"filled_shells": {"K 3p": {"electrons_per_atom": 6.0, "centre_eV": -11.08, "lower_mark_eV": -11.4, "upper_mark_eV": -10.8}, "Sn 5s": {"electrons_per_atom": 0.7, "centre_eV": -5.73, "lower_mark_eV": -8.7, "upper_mark_eV": -4.9}, "Sn 5p": {"electrons_per_atom": 0.9, "centre_eV": -3.2, "lower_mark_eV": -5.1, "upper_mark_eV": -1.7}, "Te 5s": {"electrons_per_atom": 0.7, "centre_eV": -8.78, "lower_mark_eV": -9.5, "upper_mark_eV": -8.1}, "Te 5p": {"electrons_per_atom": 1.3, "centre_eV": -4.47, "lower_mark_eV": -5.1, "upper_mark_eV": -3.7}, "O 2p": {"electrons_per_atom": 5.1, "centre_eV": -1.69, "lower_mark_eV": -5.0, "upper_mark_eV": -0.2}}, "shares_within_0.3_eV_of_the_valence_band_top_percent": {"O 2p": 97, "the rest": 2}, "shares_within_0.3_eV_of_the_conduction_band_bottom_percent": {"O 2p": 30, "Te 5s": 15, "Sn 5s": 10, "the rest": 45}, "shares_of_the_highest_filled_state_percent": {"O 2p": 98, "the rest": 2}, "shares_of_the_lowest_empty_state_percent": {"O 2p": 26, "Te 5s": 14, "Sn 5s": 10, "the rest": 50}}, "structure": {"cell": {"a": 5.428, "c": 18.218}, "sites": [["K", "3a", 0, 0, 0], ["K", "3a", 0, 0, 0.2832], ["Sn", "3a", 0, 0, 0.4773], ["Te", "3a", 0, 0, 0.8046], ["O", "9b", 0.0699, 0.3572, 0.5355], ["O", "9b", 0.072, 0.7258, 0.4113]], "relaxed_in": "r²SCAN", "starting_structure": "a guess, made by putting other elements into another crystal's structure, and relaxing or resizing it with learned potentials"}, "ground_state": {"method": "r²SCAN", "program": "our DFT code", "energy_above_hull_meV_per_atom": 6, "magnetic_order": "none"}, "notes_on_the_results": {"notes": ["The highest energy at which K 3p holds most of the states is −10.76 eV, and the next band begins 1.30 eV above that.", "The rest of the states lies in shells that aren't named, such as most elements' outer s, or in no orbital, as between the atoms. At the conduction-band bottom it is so large that the named shells are a poor description. Most metals' empty p shells aren't projected on, so their neighbours' counts and shares take in part of that weight.", "The remaining notes are on the crystal's structure and ground state.", "The crystal lies 6 meV per atom above another structure of this formula, one from our own calculations in space group P-31c."]}, "run_times": {"this_property": ["Our DFT code, r²SCAN single point with density of states (10 atoms, 6×6×6 k-mesh, 12×12×12 k-mesh for the density of states): 54 s on 16 vCPUs (Intel Xeon)."]}}